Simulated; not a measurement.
{"formula": "Fr2NaInAs2", "space_group": "Ibam", "property": "orbital make-up of the electronic states", "method": {"name": "r²SCAN+rVV10, with Löwdin's projections of the states", "program": "our DFT code", "known_error": "In our tests on 61 crystals, our DFT code and VASP agreed within 0.05 eV on a centre and 1 point on a share nine times in ten, but another choice of orbitals often changes a share by 10 to 60% of itself, and typically moves a centre by 0.1 eV, or by 0.3 for an early metal's d and 0.7 for a metal's p."}, "notes": ["Our DFT code projects the states on free atoms' orbitals, made orthogonal by Löwdin's method, and our own script averages over energy, so counts and shares are approximate.", "A shell's centre is the mean energy of the middle 80% of its filled states, over all its element's atoms, and its marks are the means around their 10% and 90% points. Its count includes its share of the bonds, so a formally empty shell has one too.", "Energies are from the valence-band top, and states are counted down to −17 eV. A shell may have gaps between its marks, so its centre is a mean and needn't be a level. Weight in a distant band can pull a mark far out, and the centre too.", "The shares of the highest filled and the lowest empty state are means over any states that are degenerate with them. Those within 0.3 eV can differ, since a flatter band nearby can outweigh that state.", "These states are calculated without spin–orbit coupling, which would split In 5p.", "The remaining notes are on the crystal's structure and ground state.", "Nearly all the compounds of Fr from which the hull is built are copies of like elements' compounds, so a missing competing phase is likelier than usual."], "caution": "Some of these results are doubtful; see the notes after them.", "values": {"filled_shells": {"In 5s": {"electrons_per_atom": 1.1, "centre_eV": -5.33, "lower_mark_eV": -10.6, "upper_mark_eV": -4.2}, "In 5p": {"electrons_per_atom": 1.8, "centre_eV": null, "lower_mark_eV": null, "upper_mark_eV": -1.1}, "As 4s": {"electrons_per_atom": 1.7, "centre_eV": -9.53, "lower_mark_eV": -10.7, "upper_mark_eV": -6.0}, "As 4p": {"electrons_per_atom": 4.3, "centre_eV": -1.26, "lower_mark_eV": -3.8, "upper_mark_eV": -0.3}}, "shares_within_0.3_eV_of_the_valence_band_top_percent": {"As 4p": 92, "In 5p": 1, "the rest": 7}, "shares_within_0.3_eV_of_the_conduction_band_bottom_percent": {"As 4s": 22, "As 4p": 14, "In 5s": 4, "the rest": 59}, "shares_of_the_highest_filled_state_percent": {"As 4p": 94, "the rest": 5}, "shares_of_the_lowest_empty_state_percent": {"As 4s": 25, "As 4p": 6, "In 5s": 4, "the rest": 65}}, "structure": {"cell": {"a": 6.975, "b": 16.878, "c": 6.89}, "sites": [["Fr", "8j", 0.2298, 0.1759, 0], ["Na", "4a", 0, 0, 0.25], ["In", "4b", 0.5, 0, 0.25], ["As", "8j", 0.2156, 0.4117, 0]], "relaxed_in": "r²SCAN+rVV10", "starting_structure": "a guess, made by putting other elements into another crystal's structure, with its cell estimated from like compounds, by learned potentials and a fit to DFT's volumes"}, "ground_state": {"method": "r²SCAN+rVV10", "program": "our DFT code", "energy_above_hull_meV_per_atom": 0, "magnetic_order": "none"}, "notes_on_the_results": {"notes": ["Part of In 5p lies far down, among the s bands, which pull its lower mark down to −10.0 eV, and can pull its centre too, which comes out at −4.14 eV, so neither is given as a value.", "The rest of the states lies in shells that aren't named, such as most elements' outer s, or in no orbital, as between the atoms. At the conduction-band bottom it is so large that the named shells are a poor description. Most metals' empty p shells aren't projected on, so their neighbours' counts and shares take in part of that weight.", "The remaining notes are on the crystal's structure and ground state.", "At its size, the gap in r²SCAN+rVV10 is typically 20 to 40% too narrow, by our tests, and can be under half the real one."]}, "run_times": {"this_property": ["Our DFT code, r²SCAN+rVV10 single point with density of states (12 atoms, 5×5×5 k-mesh, 9×9×9 k-mesh for the density of states): 81 s on 16 vCPUs (Intel Xeon)."]}}